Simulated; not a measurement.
{"material": "Pnma Sb₂S₃(100) on F-43m YNiSb(110)", "family": "junctions of semiconductors and insulators", "design": {"substrate": "YNiSb", "film": "Sb2S3", "fit": 1}, "method": "One abrupt interface between two stoichiometric slabs in vacuum, at 0 K, with the film strained to the substrate. Indices are on the axes of each space group's standard setting. Each crystal was relaxed beforehand in r²SCAN+rVV10 in VASP. The learned potential PET-MAD ranked its faces and endings, and with D3 chose the arrangement, and but for magnetic metals and some other magnets set the film's thinning and inner displacements and each slab's far face, which DFT holds as they are. r²SCAN+rVV10 in our DFT code (PAW, 480 eV, dipole correction) relaxed up to 6 Å on each side of the interface, and the same atoms of each slab alone, for up to three pairs of endings. The values are those of the pair with the highest work of separation less the cost of its two cuts, which is the potential's less what the bare slabs gain in DFT. Band edges are those of the unstrained bulk crystals in HSE06, plus any spin–orbit shift from r²SCAN in VASP, lined up by the atoms' potentials in each slab's middle, and followed to the interface along any field there.", "check_against_measurements": {"summary": "The valence offsets were compared with published measurements on 103 pairs, whatever face was measured, and the conduction offsets on 40, many of them derived from measured gaps. They were 0.91 and 0.93 eV off (root mean square). Half of the valence offsets were within 0.38 eV, but 19 missed by over 1 eV, and the worst by 3.9 eV. Sorted afterwards, those with a face that is said to be made neutral by a partly filled plane, or with a warning of a field, did no better than predicting no change, and those with a gap of over 6 eV were about 1.2 eV off. The work and the dipole are unchecked. About a fifth of the library was added after this comparison: most of its magnets, ordered alloys and semimetals, every crystal of over 24 atoms, and those with Pr, Nd or a noble gas.", "properties": {"valence offset": {"bar": "missed, with a mean error in a change of 0.92 eV, against a bar of 0.35 and 1.76 for predicting no change", "least_change_taken_as_resolved": "0.95 eV"}, "conduction offset": {"bar": "missed, with a mean error in a change of 0.70 eV, against a bar of 0.35 and 1.42 for predicting no change", "least_change_taken_as_resolved": "0.95 eV"}}}, "known_limit": "Our DFT code often warns that a k-mesh, which is shifted off Γ, lacks the crystal's symmetry. For 107 bulk crystals with that warning, the HSE06 gaps were within 0.1 eV of VASP's. Its effect on the slabs is untested.", "warnings": ["Nothing tests how far the two crystals would react in time, or whether this interface could be grown. Other faces, endings or oxygen contents can give very different values."], "caution": "Some of these results are doubtful; see the notes after them.", "substrate": {"formula": "YNiSb", "space_group": "F-43m", "lattice_lengths_A": [6.312, 6.312, 6.312], "face": "(110)", "cells_in_the_ending": 1, "outer_planes_before_relaxing": "YNiSb, YNiSb at 2.2 Å", "on_the_relaxed_bare_face": "each element's outermost atom lies at a depth of 0.0 Å for Sb, 0.1 Å for Y and 0.3 Å for Ni", "hse06_gap_eV": 0.4, "r2scan_rvv10_gap_without_spin_orbit_coupling_eV": 0.4, "spin_orbit_coupling_included": true, "bare_ionisation_energy_eV": 3.8, "bare_electron_affinity_eV": 3.4}, "film": {"formula": "Sb2S3", "space_group": "Pnma", "lattice_lengths_A": [11.443, 3.839, 11.22], "face": "(100)", "cells_in_the_ending": 1, "outer_planes_before_relaxing": "S, SbS at 0.8 Å, SbS at 1.9 Å, SbS at 2.8 Å", "on_the_relaxed_bare_face": "each element's outermost atom lies at a depth of 0.0 Å for S and 0.7 Å for Sb", "note": "The lattice lengths are the unstrained crystal's, and the bare levels the strained film's.", "hse06_gap_eV": 1.78, "r2scan_rvv10_gap_without_spin_orbit_coupling_eV": 1.47, "spin_orbit_coupling_included": true, "bare_ionisation_energy_eV": 5.78, "bare_electron_affinity_eV": 3.99}, "fit": "2 cells of Sb₂S₃(100) on 3 of YNiSb(110), with [010] along [1-1-2], in 84.5 Å² and 170 atoms; the film is strained by +0.7% and −2.6% in the plane and +0.7% along its normal", "values": {"valence_offset_eV": -0.86, "conduction_offset_eV": 0.53, "work_of_separation_J_per_m2": 1.35, "shortest_distance_across_A": 2.16, "interface_dipole_eV": 1.12, "alignment": "straddling (type I), with the lower conduction edge in YNiSb and the higher valence edge in YNiSb"}, "standard_errors": {}, "definitions": {"valence_offset_eV": "The film's valence edge less the substrate's.", "conduction_offset_eV": "The film's conduction edge less the substrate's.", "work_of_separation_J_per_m2": "The energy to part the interface into two relaxed slabs, with the film still strained.", "shortest_distance_across_A": "The shortest distance between an atom of the substrate and one of the film.", "interface_dipole_eV": "How far joining raises the film's levels against the substrate's, from where a common vacuum level puts them."}, "search": ["the learned potential PET-MAD, with D3's dispersion, relaxed 32 placings, and has a work of separation of 1.37 J/m² for this one", "YNiSb ends, before relaxing and in one cell of its face, in YNiSb, YNiSb at 2.2 Å", "Sb₂S₃ ends, before relaxing and in one cell of its face, in S, SbS at 0.8 Å, SbS at 1.9 Å, SbS at 2.8 Å"], "other_endings": [], "bonding": "shortest distance across 2.16 Å (S–Ni, the film's atom first); contacts within 1.17 times their covalent radii and 0.7 Å of both atoms' shortest: S–Ni 2.4 per nm² at 2.16–2.34 Å, Sb–Ni 2.4 per nm² at 2.48–2.53 Å, S–Sb 1.2 per nm² at 2.61 Å, S–Y 4.7 per nm² at 2.64–2.71 Å", "structure": {"cell_A": [[4.463, 6.312, 0.0], [-8.927, 6.312, 0.0], [0.0, 0.0, 57.6]], "symbols": "Y Ni Sb Y Ni Sb Y Ni Sb Y Ni Sb Y Ni Sb Y Ni Sb Y Ni Sb Y Ni Sb Y Ni Sb Y Ni Sb Y Ni Sb Y Ni Sb Y Ni Sb Y Ni Sb Y Ni Sb Y Ni Sb Y Ni Sb Y Ni Sb Y Ni Sb Y Ni Sb Y Ni Sb Y Ni Sb Y Ni Sb Y Ni Sb Y Ni Sb Y Ni Sb Y Ni Sb Y Ni Sb Y Ni Sb Y Ni Sb S Sb S S Sb Sb S S Sb S S Sb S S Sb Sb S S Sb S S Sb S S Sb Sb S S Sb S S Sb S S Sb Sb S S Sb S S Sb S S Sb Sb S S Sb S S Sb S S Sb Sb S S Sb S S Sb S S Sb Sb S S Sb S S Sb S S Sb Sb S S Sb S", "substrate_atoms": 90, "positions_from_the_learned_potential_A": [[-2.23, 9.51, 6.75], [-4.47, 7.82, 6.94], [-2.23, 6.38, 6.69], [-4.46, 6.31, 9.0], [-2.23, 11.02, 8.99], [-4.47, 9.48, 8.98], [-2.23, 9.47, 11.22], [-4.46, 7.89, 11.22], [-2.23, 6.31, 11.22], [-4.46, 6.31, 13.46], [-6.69, 4.73, 13.46], [-4.46, 9.47, 13.46], [-2.23, 9.47, 15.69], [-4.46, 7.89, 15.69], [-2.23, 6.31, 15.69], [-4.46, 6.31, 17.92], [-6.69, 4.73, 17.92], [-4.46, 9.47, 17.92], [-2.23, 9.47, 20.15], [-4.46, 7.89, 20.15], [-2.23, 6.31, 20.15], [-4.46, 6.29, 22.38], [-6.7, 4.74, 22.37], [-4.43, 9.44, 22.34], [-2.19, 9.49, 24.59], [-4.42, 7.82, 24.58], [-2.19, 6.32, 24.65], [-4.55, 6.44, 27.01], [-2.33, 11.0, 26.98], [-4.47, 9.5, 26.58], [2.23, 3.2, 6.75], [-0.0, 1.51, 6.94], [-6.69, 6.38, 6.69], [-4.46, 12.62, 9.0], [2.23, 4.71, 8.99], [-0.0, 3.17, 8.98], [2.23, 3.16, 11.22], [0.0, 1.58, 11.22], [-6.69, 6.31, 11.22], [0.0, 0.0, 13.46], [2.23, 4.73, 13.46], [0.0, 3.16, 13.46], [-6.69, 9.47, 15.69], [0.0, 1.58, 15.69], [-6.69, 6.31, 15.69], [0.0, 0.0, 17.92], [2.23, 4.73, 17.92], [0.0, 3.16, 17.92], [2.23, 3.16, 20.15], [0.0, 1.58, 20.15], [-6.69, 6.31, 20.15], [4.46, 6.31, 22.4], [2.23, 4.76, 22.33], [-0.03, 3.15, 22.38], [-6.65, 9.45, 24.46], [-0.03, 1.6, 24.68], [-6.72, 6.34, 24.67], [-0.08, 0.06, 26.97], [2.23, 4.69, 26.66], [0.05, 3.41, 26.59], [-2.23, 3.2, 6.75], [-0.0, 7.82, 6.94], [2.23, 6.38, 6.69], [0.0, 6.31, 9.0], [-2.23, 4.71, 8.99], [-4.47, 3.17, 8.98], [-2.23, 3.16, 11.22], [0.0, 7.89, 11.22], [2.23, 6.31, 11.22], [0.0, 6.31, 13.46], [-2.23, 4.73, 13.46], [-4.46, 3.16, 13.46], [-2.23, 3.16, 15.69], [-0.0, 7.89, 15.69], [2.23, 6.31, 15.69], [0.0, 6.31, 17.92], [-2.23, 4.73, 17.92], [-4.46, 3.16, 17.92], [-2.23, 3.16, 20.15], [-0.0, 7.89, 20.15], [2.23, 6.31, 20.15], [0.0, 6.32, 22.4], [-2.23, 4.74, 22.37], [-0.0, 9.46, 22.36], [-2.3, 3.19, 24.59], [-0.01, 7.89, 24.67], [2.2, 6.34, 24.66], [0.2, 6.62, 27.26], [-2.07, 4.8, 26.89], [-4.47, 3.36, 26.82], [-2.59, 6.15, 50.91], [-0.16, 6.79, 50.21], [-3.78, 9.36, 50.13], [0.24, 4.15, 49.02], [-4.0, 7.15, 48.93], [3.06, 4.52, 48.19], [-0.9, 7.32, 47.94], [-5.89, 8.48, 47.14], [-0.64, 4.75, 46.8], [1.91, 5.33, 46.12], [-3.69, 6.93, 45.11], [-3.96, 9.5, 44.47], [-0.36, 6.94, 44.19], [-6.51, 8.93, 43.31], [-2.47, 6.07, 43.05], [1.74, 5.47, 42.46], [-3.15, 8.93, 42.2], [-0.39, 4.6, 41.33], [-5.7, 8.34, 41.04], [2.96, 4.61, 40.4], [-2.63, 6.19, 39.35], [-0.13, 6.76, 38.71], [-3.72, 9.34, 38.43], [0.2, 4.19, 37.54], [-3.85, 7.06, 37.28], [3.1, 4.5, 36.69], [-0.93, 7.34, 36.44], [-5.93, 8.52, 35.56], [-0.61, 4.78, 35.28], [1.89, 5.36, 34.62], [-3.88, 7.18, 33.6], [-4.13, 9.81, 32.75], [-0.39, 7.0, 32.7], [-6.66, 9.0, 31.7], [-2.59, 6.15, 31.81], [1.04, 5.6, 30.63], [-3.27, 8.96, 30.49], [-2.25, 6.62, 28.31], [-5.99, 8.64, 29.36], [2.7, 4.8, 28.78], [-0.36, 9.3, 50.91], [-2.39, 3.63, 50.21], [-6.01, 6.2, 50.13], [2.47, 7.31, 49.02], [-1.77, 10.3, 48.93], [0.83, 1.36, 48.19], [-3.13, 4.16, 47.94], [-3.66, 11.64, 47.14], [1.59, 7.91, 46.8], [-0.32, 2.17, 46.12], [-1.45, 10.09, 45.11], [-6.2, 6.35, 44.47], [-2.59, 3.78, 44.19], [-4.28, 12.08, 43.31], [-0.24, 9.22, 43.05], [-0.5, 2.31, 42.46], [-5.38, 5.77, 42.2], [1.84, 7.76, 41.33], [-3.47, 11.49, 41.04], [0.72, 1.45, 40.4], [-0.4, 9.34, 39.35], [-2.36, 3.6, 38.71], [-5.95, 6.18, 38.43], [2.43, 7.35, 37.54], [-1.62, 10.21, 37.28], [0.87, 1.34, 36.69], [-3.16, 4.19, 36.44], [-3.7, 11.68, 35.56], [1.62, 7.93, 35.28], [-0.34, 2.2, 34.62], [-1.62, 10.22, 33.49], [-6.44, 6.58, 32.78], [-2.62, 3.81, 32.73], [-4.13, 12.17, 31.35], [-0.25, 9.33, 31.6], [-1.52, 4.42, 29.34], [-5.24, 5.8, 30.58], [1.29, 7.68, 29.44], [-2.81, 11.22, 29.4], [0.37, 2.02, 28.76]], "relaxed_positions_A": [[-2.23, 9.51, 6.75], [-4.47, 7.82, 6.94], [-2.23, 6.38, 6.69], [-4.46, 6.31, 9.0], [-2.23, 11.02, 8.99], [-4.47, 9.48, 8.98], [-2.23, 9.47, 11.22], [-4.46, 7.89, 11.22], [-2.23, 6.31, 11.22], [-4.46, 6.31, 13.46], [-6.69, 4.73, 13.46], [-4.46, 9.47, 13.46], [-2.23, 9.47, 15.69], [-4.46, 7.89, 15.69], [-2.23, 6.31, 15.69], [-4.46, 6.31, 17.92], [-6.69, 4.73, 17.92], [-4.46, 9.47, 17.92], [-2.23, 9.47, 20.15], [-4.46, 7.89, 20.15], [-2.23, 6.31, 20.15], [-4.46, 6.29, 22.4], [-6.7, 4.75, 22.38], [-4.43, 9.45, 22.34], [-2.19, 9.47, 24.59], [-4.43, 7.81, 24.59], [-2.18, 6.31, 24.66], [-4.53, 6.46, 27.0], [-2.34, 11.06, 26.95], [-4.46, 9.52, 26.59], [2.23, 3.2, 6.75], [-0.0, 1.51, 6.94], [-6.69, 6.38, 6.69], [-4.46, 12.62, 9.0], [2.23, 4.71, 8.99], [-0.0, 3.17, 8.98], [2.23, 3.16, 11.22], [0.0, 1.58, 11.22], [-6.69, 6.31, 11.22], [0.0, 0.0, 13.46], [2.23, 4.73, 13.46], [0.0, 3.16, 13.46], [-6.69, 9.47, 15.69], [0.0, 1.58, 15.69], [-6.69, 6.31, 15.69], [0.0, 0.0, 17.92], [2.23, 4.73, 17.92], [0.0, 3.16, 17.92], [2.23, 3.16, 20.15], [0.0, 1.58, 20.15], [-6.69, 6.31, 20.15], [4.46, 6.32, 22.41], [2.24, 4.76, 22.34], [-0.03, 3.16, 22.37], [-6.65, 9.43, 24.45], [-0.04, 1.6, 24.67], [-6.74, 6.33, 24.71], [-0.13, 0.07, 26.98], [2.21, 4.7, 26.64], [0.06, 3.42, 26.57], [-2.23, 3.2, 6.75], [-0.0, 7.82, 6.94], [2.23, 6.38, 6.69], [0.0, 6.31, 9.0], [-2.23, 4.71, 8.99], [-4.47, 3.17, 8.98], [-2.23, 3.16, 11.22], [0.0, 7.89, 11.22], [2.23, 6.31, 11.22], [0.0, 6.31, 13.46], [-2.23, 4.73, 13.46], [-4.46, 3.16, 13.46], [-2.23, 3.16, 15.69], [0.0, 7.89, 15.69], [2.23, 6.31, 15.69], [0.0, 6.31, 17.92], [-2.23, 4.73, 17.92], [-4.46, 3.16, 17.92], [-2.23, 3.16, 20.15], [0.0, 7.89, 20.15], [2.23, 6.31, 20.15], [-0.0, 6.32, 22.39], [-2.24, 4.74, 22.38], [-0.01, 9.46, 22.36], [-2.32, 3.17, 24.61], [-0.01, 7.87, 24.63], [2.19, 6.33, 24.65], [0.2, 6.64, 27.26], [-2.07, 4.81, 26.85], [-4.49, 3.39, 26.82], [-2.57, 6.13, 50.94], [-0.14, 6.77, 50.24], [-3.76, 9.34, 50.16], [0.25, 4.13, 49.05], [-3.98, 7.12, 48.96], [3.07, 4.5, 48.22], [-0.88, 7.29, 47.97], [-5.87, 8.46, 47.17], [-0.63, 4.73, 46.83], [1.93, 5.3, 46.15], [-3.67, 6.91, 45.14], [-3.95, 9.48, 44.5], [-0.34, 6.92, 44.22], [-6.5, 8.9, 43.34], [-2.45, 6.04, 43.08], [1.75, 5.45, 42.49], [-3.14, 8.9, 42.23], [-0.37, 4.58, 41.36], [-5.69, 8.31, 41.08], [2.97, 4.58, 40.43], [-2.62, 6.17, 39.38], [-0.12, 6.73, 38.74], [-3.71, 9.31, 38.46], [0.21, 4.17, 37.57], [-3.83, 7.03, 37.31], [3.12, 4.47, 36.72], [-0.91, 7.32, 36.47], [-5.92, 8.5, 35.6], [-0.6, 4.75, 35.31], [1.91, 5.33, 34.65], [-3.86, 7.21, 33.6], [-4.05, 9.82, 32.73], [-0.34, 6.97, 32.79], [-6.63, 9.01, 31.69], [-2.54, 6.15, 31.86], [1.04, 5.52, 30.6], [-3.21, 8.95, 30.48], [-2.26, 6.62, 28.32], [-6.06, 8.61, 29.31], [2.68, 4.77, 28.75], [-0.34, 9.28, 50.94], [-2.37, 3.61, 50.24], [-5.99, 6.18, 50.16], [2.48, 7.28, 49.05], [-1.75, 10.28, 48.96], [0.84, 1.34, 48.22], [-3.11, 4.14, 47.97], [-3.64, 11.62, 47.17], [1.61, 7.89, 46.83], [-0.3, 2.15, 46.15], [-1.44, 10.06, 45.14], [-6.18, 6.32, 44.5], [-2.57, 3.76, 44.22], [-4.27, 12.06, 43.34], [-0.22, 9.2, 43.08], [-0.48, 2.29, 42.49], [-5.37, 5.75, 42.23], [1.86, 7.73, 41.36], [-3.46, 11.47, 41.08], [0.74, 1.43, 40.43], [-0.39, 9.32, 39.38], [-2.35, 3.58, 38.74], [-5.94, 6.16, 38.46], [2.44, 7.33, 37.57], [-1.6, 10.19, 37.31], [0.88, 1.32, 36.72], [-3.14, 4.16, 36.47], [-3.68, 11.65, 35.6], [1.63, 7.91, 35.31], [-0.32, 2.18, 34.65], [-1.59, 10.21, 33.52], [-6.42, 6.62, 32.74], [-2.57, 3.8, 32.77], [-4.09, 12.18, 31.28], [-0.22, 9.29, 31.65], [-1.54, 4.38, 29.28], [-5.2, 5.74, 30.62], [1.3, 7.63, 29.47], [-2.76, 11.2, 29.38], [0.33, 2.05, 28.77]], "largest_force_eV_per_A": 0.02}, "notes_on_the_results": {"warnings": ["The joined cell has rearranged, moving an atom of S in Sb₂S₃ by 3.2 Å, and another search could end elsewhere.", "The crystals have begun to react or mix, and the values include that. These atoms have lost at least half of their shortest bonds to their own crystal, and are bonded to the other: 1 S of Sb₂S₃ (from Sb to Ni)."]}, "run_times": ["structure search with the learned potential PET-MAD and D3 (170 atoms): 312 s on 16 vCPUs (AMD EPYC).", "r²SCAN+rVV10 potentials and edges of a bulk crystal in our DFT code, 2 runs (3 to 20 atoms): 6 to 7 s each on 16 vCPUs (AMD EPYC, Intel Xeon).", "HSE06 band edges of a bulk crystal in our DFT code, 2 runs (3 to 20 atoms): 7 to 18 s each on 16 vCPUs (AMD EPYC).", "r²SCAN+rVV10 relaxation of a slab in our DFT code, 3 runs (80 to 170 atoms): 44 to 721 s each on 16 vCPUs (AMD EPYC, Intel Xeon).", "r²SCAN+rVV10 single point of a slab in our DFT code, 3 runs (80 to 170 atoms): 48 to 722 s each on 16 vCPUs (AMD EPYC, Intel Xeon)."]}